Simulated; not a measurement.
{"formula": "Tl2CmP2S7", "space_group": "C2/m", "property": "magnetic ground state among collinear orders", "method": {"name": "r²SCAN+rVV10", "program": "dft", "known_error": "On compounds of Ce, Yb and the actinides in our tests, it told rightly whether a magnet has a net moment or is an antiferromagnet in 29 of 41, and gave moments to 30 of 43 that have no magnetic order."}, "notes": ["The moments are spins alone, and a site's is that within a sphere whose radius is about 0.4 of its atom's shortest bond.", "The values with spin–orbit coupling rest on a further run, with no atom moved and the spins started along c. All the others leave it out.", "Nearly all the compounds of Cm from which the hull is built are copies of like elements' compounds, so a missing competing phase is likelier than usual.", "The gap in r²SCAN+rVV10 is typically 20 to 30% too narrow, by our tests."], "caution": "Some of these results are doubtful; see the notes after them.", "structure": {"cell": {"a": 20.521, "b": 6.628, "c": 9.274, "beta": 108.58}, "sites": [["Tl", "4i", 0.0126, 0, 0.2584], ["Tl", "4i", 0.3189, 0, 0.6874], ["Cm", "4i", 0.3428, 0, 0.1618], ["P", "4i", 0.1644, 0, 0.057], ["P", "4i", 0.4507, 0, 0.5235], ["S", "4i", 0.2186, 0, 0.9048], ["S", "4i", 0.2301, 0, 0.274], ["S", "4i", 0.4781, 0, 0.7504], ["S", "8j", 0.1004, 0.25, 0.5799], ["S", "8j", 0.1017, 0.2461, 0.0195]], "relaxed_in": "r²SCAN+rVV10", "starting_structure": "a guess, made by putting other elements into another crystal's structure, with its cell estimated from like compounds, by learned potentials and a fit to DFT's volumes"}, "values": {"magnetic_order": "antiferromagnetic", "kind_of_order_is_decided_in_this_method": false, "net_moment_μB_per_formula_unit": 0.0, "site_moments_μB": {"Cm": [6.73, -6.73]}, "with_spin_orbit": {"sizes_of_spin_moments_μB": {"Cm": 6.56}}, "without_it_on_the_same_k_points": {"sizes_of_spin_moments_μB": {"Cm": 6.73}}, "list_of_orders": [{"order": "spins opposed in all of the Cm–Cm pairs at 5.22 Å, none at 6.63 Å, none at 7.43 Å and none at 7.93 Å", "energy_meV_per_magnetic_atom": -0.4}, {"order": "spins opposed in all of the Cm–Cm pairs at 5.22 Å, none at 6.63 Å, none at 7.43 Å and all at 7.93 Å", "energy_meV_per_magnetic_atom": -0.4}, {"order": "spins opposed in half of the Cm–Cm pairs at 5.22 Å, all at 6.63 Å, none at 7.43 Å and all at 7.93 Å", "energy_meV_per_magnetic_atom": -0.4}, {"order": "spins opposed in half of the Cm–Cm pairs at 5.22 Å, all at 6.63 Å, none at 7.43 Å and none at 7.93 Å", "energy_meV_per_magnetic_atom": -0.4}, {"order": "the ground state's order (spins opposed in all of the Cm–Cm pairs at 5.22 Å, none at 6.63 Å, all at 7.43 Å and all at 7.93 Å)", "energy_meV_per_magnetic_atom": -0.3}, {"order": "parallel spins", "energy_meV_per_magnetic_atom": 0}]}, "ground_state": {"method": "r²SCAN+rVV10", "program": "dft", "energy_above_hull_meV_per_atom": 0}, "notes_on_the_results": {"notes": ["By their coarse meshes of k-points, the list's energies can be several meV off.", "The lowest orders that were compared lie within 1 meV per magnetic atom of each other, so in this method the crystal would order only below about 10 K, if at all, unless other pairs of spins couple more strongly.", "The magnetic order is undecided, since the lowest states are too close to rank with confidence. One of them has a net moment of 7.0 μB per formula unit, and the values are for another. Spins are opposed in all of the Cm–Cm pairs at 5.22 Å and in none at 6.63 Å. The spins form alternating (100) layers, 3.6 to 6.1 Å apart.", "This is the lowest state found from 17 collinear starts. The list's distances and energies, per Cm, are from rougher runs with fewer k-points, on the structure relaxed from parallel spins. With the full k-points, and relaxed only where that promised a gain, this state lies 0.3 meV per Cm below parallel spins. Relaxing this order promised next to no gain, so its structure is the one to which the parallel start relaxed. The order that is lowest in the list has no final run to set against this one, so the pattern of the opposed spins is in doubt. The gap depends on the order: in r²SCAN+rVV10 and on the same k-points, another state, with a net moment of 7.0 μB per formula unit, has a gap that is 0.10 eV narrower. The list leaves out further states, from −0.3 up."]}}